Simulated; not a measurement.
{"series": "added HF, on GaN(10-10), with one NH₂ on each top Ga and one H on each top N", "what_changes": "the coverage", "about": "These values are gathered from the members' own records, and the series may have further members that aren't given here. A pair of members is compared in the methods that have both. The methods disagree on it if two put it in opposite orders, each by more than any stated margin, and it's otherwise too close to tell if one is within that margin. Signs are counted likewise. A percentage is null where the mean size is within the margin. Agreement between methods doesn't show that they're right.", "quantities": [{"quantity": "the mean energy of HF(g) → HF(surface, split or whole), in eV", "methods_and_checks": ["r²SCAN+rVV10, on the lowest structures that a search on learned potentials and DFT's relaxations found. A mean or a change counts from the starting surface. RPBE, rev-vdW-DF2 and HSE06 are single points on the r²SCAN+rVV10 structures and lattice, and of those only rev-vdW-DF2 has dispersion. The cell keeps the untreated lattice, so a modified layer can be strained. Energies have no zero-point, thermal or spin–orbit terms, and none is a barrier. These values haven't been checked against measurements."], "members": [{"member": "1.0 per nm², or 1/6 for each (1×1) cell of the unreconstructed face", "note": "The added atoms lie on the surface, and break none of its back bonds. Still whole: 0 of the 1 HF. Formed, and still on the surface: 1 NH₃.", "r²SCAN+rVV10": -1.42, "RPBE": -1.06, "rev-vdW-DF2": -1.27, "HSE06": -1.21}, {"member": "2.0 per nm², or 1/3 for each (1×1) cell of the unreconstructed face", "note": "The added atoms lie on the surface, and break none of its back bonds. Still whole: 0 of the 2 HF. Formed, and still on the surface: 2 NH₃.", "r²SCAN+rVV10": -1.47, "RPBE": -1.18, "rev-vdW-DF2": -1.35, "HSE06": -1.28}, {"member": "4.1 per nm², or 2/3 for each (1×1) cell of the unreconstructed face", "note": "The added atoms lie on the surface, and break none of its back bonds. Still whole: 0 of the 4 HF. Formed, and still on the surface: 4 NH₃ (1 bonded to an atom of the surface).", "r²SCAN+rVV10": -1.42, "RPBE": -0.95, "rev-vdW-DF2": -1.26, "HSE06": -1.15}, {"member": "6.1 per nm², or 1 for each (1×1) cell of the unreconstructed face", "note": "The added atoms lie on the surface, and break none of its back bonds. Still whole: 0 of the 6 HF. Formed, and still on the surface: 6 NH₃ (3 bonded to an atom of the surface).", "r²SCAN+rVV10": -1.42, "RPBE": -0.99, "rev-vdW-DF2": -1.3, "HSE06": -1.19}, {"member": "8.1 per nm², or 4/3 for each (1×1) cell of the unreconstructed face", "note": "Back bonds broken in the cell: 6 (2 of them to the starting surface's bridging OH, NHₓ or F). Added atoms that lie beneath a neighbour, other than H on N, O or a halogen: 4. Atoms other than H, N, O, S and halogens that lie over 1.2 Å from the starting places that they best match: 2 Ga (up to 4.8 Å; 2 lifted by over 1.5 Å, and at most 3.3). Still whole: 0 of the 8 HF. New bonds to the starting surface's terminal groups aren't counted, though those can take part. Formed, and still on the surface: 4 NH₃ (4 bonded to an atom of the surface).", "r²SCAN+rVV10": -1.41, "RPBE": -1.04, "rev-vdW-DF2": -1.25, "HSE06": -1.21}], "agreement": {"margin": 0.03, "all methods": {"on_each_member's_sign": {"agree": 5, "disagree": 0}, "on_each_pair's_order": {"agree": 4, "disagree": 1, "too_close_to_tell": 5}}, "RPBE against r²SCAN+rVV10": {"on_each_member's_sign": {"agree": 5, "disagree": 0}, "on_each_pair's_order": {"agree": 4, "disagree": 0, "too_close_to_tell": 6}, "mean_difference": 0.384, "mean_absolute_difference_as_percent_of_the_mean_size": 26.9, "mean_absolute_difference_in_changes_between_members_as_percent_of_their_mean_size": null}, "rev-vdW-DF2 against r²SCAN+rVV10": {"on_each_member's_sign": {"agree": 5, "disagree": 0}, "on_each_pair's_order": {"agree": 4, "disagree": 0, "too_close_to_tell": 6}, "mean_difference": 0.142, "mean_absolute_difference_as_percent_of_the_mean_size": 9.9, "mean_absolute_difference_in_changes_between_members_as_percent_of_their_mean_size": null}, "HSE06 against r²SCAN+rVV10": {"on_each_member's_sign": {"agree": 5, "disagree": 0}, "on_each_pair's_order": {"agree": 4, "disagree": 0, "too_close_to_tell": 6}, "mean_difference": 0.22, "mean_absolute_difference_as_percent_of_the_mean_size": 15.4, "mean_absolute_difference_in_changes_between_members_as_percent_of_their_mean_size": null}}}, {"quantity": "the rise of the vacuum level over the slab's inside, in eV", "methods_and_checks": [{"for": ["1.0 per nm², or 1/6 for each (1×1) cell of the unreconstructed face", "2.0 per nm², or 1/3 for each (1×1) cell of the unreconstructed face", "4.1 per nm², or 2/3 for each (1×1) cell of the unreconstructed face", "6.1 per nm², or 1 for each (1×1) cell of the unreconstructed face"], "about": "r²SCAN+rVV10, on the lowest structures that a search on learned potentials and DFT's relaxations found. A mean or a change counts from the starting surface. RPBE, rev-vdW-DF2 and HSE06 are single points on the r²SCAN+rVV10 structures and lattice, and of those only rev-vdW-DF2 has dispersion. The cell keeps the untreated lattice, so a modified layer can be strained. Energies have no zero-point, thermal or spin–orbit terms, and none is a barrier. These values haven't been checked against measurements."}, {"for": ["8.1 per nm², or 4/3 for each (1×1) cell of the unreconstructed face"], "about": "r²SCAN+rVV10, on the lowest structures that a search on learned potentials and DFT's relaxations found. A mean or a change counts from the starting surface. RPBE, rev-vdW-DF2 and HSE06 are single points on the r²SCAN+rVV10 structures and lattice, and of those only rev-vdW-DF2 has dispersion. The cell keeps the untreated lattice, so a modified layer can be strained. Energies have no zero-point, thermal or spin–orbit terms, and none is a barrier. These values haven't been checked against measurements. A rebuilt layer's shift of levels depends on the structure that its search ended in, which all the methods share. In 76 such layers a second search moved it by a mean 22% (0.24 eV) in r²SCAN+rVV10, and by up to 2 eV, with a change of sign. It moved 78 plain overlayers' shifts by a mean 4%, and seven of those by 0.05 to 0.5 eV."}], "members": [{"member": "1.0 per nm², or 1/6 for each (1×1) cell of the unreconstructed face", "r²SCAN+rVV10": 0.29, "RPBE": 0.28, "rev-vdW-DF2": 0.28, "HSE06": 0.3}, {"member": "2.0 per nm², or 1/3 for each (1×1) cell of the unreconstructed face", "r²SCAN+rVV10": 0.24, "RPBE": 0.24, "rev-vdW-DF2": 0.23, "HSE06": 0.27}, {"member": "4.1 per nm², or 2/3 for each (1×1) cell of the unreconstructed face", "r²SCAN+rVV10": -0.21, "RPBE": -0.21, "rev-vdW-DF2": -0.2, "HSE06": -0.2}, {"member": "6.1 per nm², or 1 for each (1×1) cell of the unreconstructed face", "r²SCAN+rVV10": 0.26, "RPBE": 0.26, "rev-vdW-DF2": 0.26, "HSE06": 0.3}, {"member": "8.1 per nm², or 4/3 for each (1×1) cell of the unreconstructed face", "r²SCAN+rVV10": -0.27, "RPBE": -0.25, "rev-vdW-DF2": -0.25, "HSE06": -0.25}], "agreement": {"margin": 0.03, "all methods": {"on_each_member's_sign": {"agree": 5, "disagree": 0}, "on_each_pair's_order": {"agree": 7, "disagree": 0, "too_close_to_tell": 3}}, "RPBE against r²SCAN+rVV10": {"on_each_member's_sign": {"agree": 5, "disagree": 0}, "on_each_pair's_order": {"agree": 8, "disagree": 0, "too_close_to_tell": 2}, "mean_difference": 0.002, "mean_absolute_difference_as_percent_of_the_mean_size": 2.4, "mean_absolute_difference_in_changes_between_members_as_percent_of_their_mean_size": 3.8}, "rev-vdW-DF2 against r²SCAN+rVV10": {"on_each_member's_sign": {"agree": 5, "disagree": 0}, "on_each_pair's_order": {"agree": 8, "disagree": 0, "too_close_to_tell": 2}, "mean_difference": 0.002, "mean_absolute_difference_as_percent_of_the_mean_size": 3.9, "mean_absolute_difference_in_changes_between_members_as_percent_of_their_mean_size": 5.0}, "HSE06 against r²SCAN+rVV10": {"on_each_member's_sign": {"agree": 5, "disagree": 0}, "on_each_pair's_order": {"agree": 7, "disagree": 0, "too_close_to_tell": 3}, "mean_difference": 0.022, "mean_absolute_difference_as_percent_of_the_mean_size": 8.7, "mean_absolute_difference_in_changes_between_members_as_percent_of_their_mean_size": 5.0}}}, {"quantity": "the energy to take off NH₃(g), in eV", "methods_and_checks": ["r²SCAN+rVV10. Each value is one local removal from the lowest structure that a search found, with ligands from within 5 Å. What stays behind was only relaxed, so a value is an upper bound, and can jump by several eV between members with the atom that was within reach and how well its hole heals. All the methods share those structures, so their agreement doesn't make such a jump a trend in etching. None has been checked against a measurement. RPBE, rev-vdW-DF2 and HSE06 are single points on the r²SCAN+rVV10 structures and lattice, and of those only rev-vdW-DF2 has dispersion. The cell keeps the untreated lattice, so a modified layer can be strained. Energies have no zero-point, thermal or spin–orbit terms, and none is a barrier."], "members": [{"member": "1.0 per nm², or 1/6 for each (1×1) cell of the unreconstructed face", "note": "Bonds cut: none. It had 3 of its 3 ligands already.", "r²SCAN+rVV10": 0.45, "RPBE": -0.04, "rev-vdW-DF2": 0.37, "HSE06": 0.21}, {"member": "2.0 per nm², or 1/3 for each (1×1) cell of the unreconstructed face", "note": "Bonds cut: none. It had 3 of its 3 ligands already.", "r²SCAN+rVV10": 0.54, "RPBE": 0.14, "rev-vdW-DF2": 0.49, "HSE06": 0.32}, {"member": "4.1 per nm², or 2/3 for each (1×1) cell of the unreconstructed face", "note": "Bonds cut: none. It had 3 of its 3 ligands already.", "r²SCAN+rVV10": 0.62, "RPBE": 0.02, "rev-vdW-DF2": 0.53, "HSE06": 0.33}, {"member": "6.1 per nm², or 1 for each (1×1) cell of the unreconstructed face", "note": "Bonds cut: none. It had 3 of its 3 ligands already.", "r²SCAN+rVV10": 0.58, "RPBE": 0.17, "rev-vdW-DF2": 0.53, "HSE06": 0.41}, {"member": "8.1 per nm², or 4/3 for each (1×1) cell of the unreconstructed face", "note": "Bonds cut: 1 Ga–N. It had 3 of its 3 ligands already. With the rest in its lowest known form it would be 0.87 eV in r²SCAN+rVV10.", "r²SCAN+rVV10": 1.06, "RPBE": 0.55, "rev-vdW-DF2": 0.94, "HSE06": 0.8}], "agreement": {"margin": 0.03, "all methods": {"on_each_member's_sign": {"agree": 3, "disagree": 1, "too_close_to_tell": 1}, "on_each_pair's_order": {"agree": 7, "disagree": 2, "too_close_to_tell": 1}}, "RPBE against r²SCAN+rVV10": {"on_each_member's_sign": {"agree": 3, "disagree": 1, "too_close_to_tell": 1}, "on_each_pair's_order": {"agree": 7, "disagree": 2, "too_close_to_tell": 1}, "mean_difference": -0.482, "mean_absolute_difference_as_percent_of_the_mean_size": 74.2, "mean_absolute_difference_in_changes_between_members_as_percent_of_their_mean_size": 38.5}, "rev-vdW-DF2 against r²SCAN+rVV10": {"on_each_member's_sign": {"agree": 5, "disagree": 0}, "on_each_pair's_order": {"agree": 9, "disagree": 0, "too_close_to_tell": 1}, "mean_difference": -0.078, "mean_absolute_difference_as_percent_of_the_mean_size": 12.0, "mean_absolute_difference_in_changes_between_members_as_percent_of_their_mean_size": 13.8}, "HSE06 against r²SCAN+rVV10": {"on_each_member's_sign": {"agree": 5, "disagree": 0}, "on_each_pair's_order": {"agree": 8, "disagree": 1, "too_close_to_tell": 1}, "mean_difference": -0.236, "mean_absolute_difference_as_percent_of_the_mean_size": 36.3, "mean_absolute_difference_in_changes_between_members_as_percent_of_their_mean_size": 21.5}}}, {"quantity": "the energy to take off GaF₃(g), in eV", "methods_and_checks": ["r²SCAN+rVV10. Each value is one local removal from the lowest structure that a search found, with ligands from within 5 Å. What stays behind was only relaxed, so a value is an upper bound, and can jump by several eV between members with the atom that was within reach and how well its hole heals. All the methods share those structures, so their agreement doesn't make such a jump a trend in etching. None has been checked against a measurement. RPBE, rev-vdW-DF2 and HSE06 are single points on the r²SCAN+rVV10 structures and lattice, and of those only rev-vdW-DF2 has dispersion. The cell keeps the untreated lattice, so a modified layer can be strained. Energies have no zero-point, thermal or spin–orbit terms, and none is a barrier."], "members": [{"member": "4.1 per nm², or 2/3 for each (1×1) cell of the unreconstructed face", "note": "Bonds cut: 4 Ga–N and 4 Ga–F. It had none of its 3 ligands, and took 3 from other atoms.", "r²SCAN+rVV10": 5.69, "RPBE": 3.51, "rev-vdW-DF2": 5.03, "HSE06": 4.71}, {"member": "6.1 per nm², or 1 for each (1×1) cell of the unreconstructed face", "note": "Bonds cut: 4 Ga–N and 2 Ga–F. It had none of its 3 ligands, and took 3 from other atoms.", "r²SCAN+rVV10": 4.88, "RPBE": 2.81, "rev-vdW-DF2": 4.45, "HSE06": 4.05}, {"member": "8.1 per nm², or 4/3 for each (1×1) cell of the unreconstructed face", "note": "Bonds cut: 3 Ga–N. It had 3 of its 3 ligands already.", "r²SCAN+rVV10": 4.71, "RPBE": 2.85, "rev-vdW-DF2": 4.15, "HSE06": 3.82}], "agreement": {"margin": 0.03, "all methods": {"on_each_member's_sign": {"agree": 3, "disagree": 0}, "on_each_pair's_order": {"agree": 2, "disagree": 1}}, "RPBE against r²SCAN+rVV10": {"on_each_member's_sign": {"agree": 3, "disagree": 0}, "on_each_pair's_order": {"agree": 2, "disagree": 1}, "mean_difference": -2.04, "mean_absolute_difference_as_percent_of_the_mean_size": 40.0, "mean_absolute_difference_in_changes_between_members_as_percent_of_their_mean_size": 32.7}, "rev-vdW-DF2 against r²SCAN+rVV10": {"on_each_member's_sign": {"agree": 3, "disagree": 0}, "on_each_pair's_order": {"agree": 3, "disagree": 0}, "mean_difference": -0.55, "mean_absolute_difference_as_percent_of_the_mean_size": 10.8, "mean_absolute_difference_in_changes_between_members_as_percent_of_their_mean_size": 23.5}, "HSE06 against r²SCAN+rVV10": {"on_each_member's_sign": {"agree": 3, "disagree": 0}, "on_each_pair's_order": {"agree": 3, "disagree": 0}, "mean_difference": -0.9, "mean_absolute_difference_as_percent_of_the_mean_size": 17.7, "mean_absolute_difference_in_changes_between_members_as_percent_of_their_mean_size": 15.3}}}]}